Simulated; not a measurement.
{"material": "I4/mmm TiAl₃(001) on Cmce BaSiN₂(010)", "family": "metals on semiconductors and insulators", "design": {"substrate": "BaSiN2", "film": "TiAl3", "fit": 1}, "method": "One abrupt interface between two stoichiometric slabs in vacuum, at 0 K, with the film strained to the substrate. Indices are on the axes of each space group's standard setting. Each crystal was relaxed beforehand in r²SCAN+rVV10 in VASP. The learned potential PET-MAD ranked its faces and endings, and with D3 chose the arrangement, and but for magnetic metals and some other magnets set the film's thinning and inner displacements and each slab's far face, which DFT holds as they are. r²SCAN+rVV10 in our DFT code (PAW, 480 eV, dipole correction) relaxed up to 6 Å on each side of the interface, and the same atoms of each slab alone, for up to three pairs of endings. The values are those of the pair with the highest work of separation less the cost of its two cuts, which is the potential's less what the bare slabs gain in DFT. Band edges are those of the unstrained bulk crystals in HSE06, plus any spin–orbit shift from r²SCAN in VASP, lined up by the atoms' potentials in each slab's middle, and followed to the interface along any field there.", "check_against_measurements": {"summary": "The barriers were compared with published measurements on 249 pairs, whatever face was measured and with a pair's two barriers related by its measured gap, and were 0.45 eV off for electrons and 0.53 for holes (root mean square), with the largest misses on wide gaps. Their differences between two substrates under one metal beat predicting none, though for electrons only narrowly without the gaps of over 5 eV, but those between two metals on one substrate didn't: they were 0.44 eV off against 0.38, though 70% of those measured at 0.2 eV or more had the right sign. The works were compared with those of 62 pairs, mostly from liquid drops on ceramics or glass and then raised by 28% (the median by which the solid metals' calculated surface energies exceed their liquids' measured surface tensions), and were 0.76 J/m² too high on average, most of all on nitrides, SiC and diamond, and their differences were worse than predicting none (1.04 against 0.54 J/m²). The dipole is unchecked. Where two metals' barriers were calculated to differ by 0.65 eV or more, the measured difference was typically a third of that, so a ranking of metals is the calculation's, and may not hold in real contacts. The 25 electron barriers that were calculated at 0.6 eV or less, with 1.5 eV or more for holes, were 0.5 eV too low on average. About a fifth of the library was added after this comparison: most of its magnets, ordered alloys and semimetals, every crystal of over 24 atoms, and those with Pr, Nd or a noble gas. Eleven electron barriers with those metals, seven of them Cr's, were then 0.77 eV off, or 0.43 without Cr on BN, which was 2.2 eV too low. Three more were stopped unfinished.", "properties": {"electron barrier": {"bar": "missed, with an error in a change of substrate of 0.63 eV, against a bar of 0.40 and 1.31 for predicting no change", "least_change_taken_as_resolved": "0.65 eV"}, "hole barrier": {"bar": "missed, with an error in a change of substrate of 0.80 eV, against a bar of 0.40 and 1.71 for predicting no change", "least_change_taken_as_resolved": "0.8 eV"}}, "failed": {"a barrier's change between two metals on one substrate": "an error of 0.44 eV, against a bar of 0.40 and 0.38 for predicting no change", "work of separation": "an error in a change of 1.04 J/m², against a bar of 0.45 and 0.54 for predicting no change"}}, "known_limit": "Against measurements of liquid metals on crystals with a gap, this method's works of separation did worse than predicting no change. They are those of ideal, clean faces, and can be many times the measured ones, above all on diamond, SiC and nitrides. Our DFT code often warns that a k-mesh, which is shifted off Γ, lacks the crystal's symmetry. For 107 bulk crystals with that warning, the HSE06 gaps were within 0.1 eV of VASP's. Its effect on the slabs is untested.", "warnings": ["Nothing tests how far the two crystals would react in time, or whether this interface could be grown. Other faces, endings or oxygen contents can give very different values."], "caution": "Some of these results are doubtful; see the notes after them.", "substrate": {"formula": "BaSiN2", "space_group": "Cmce", "lattice_lengths_A": [5.599, 11.371, 7.574], "face": "(010)", "cells_in_the_ending": 1, "outer_planes_before_relaxing": "Ba₂, N₄ at 0.7 Å, Si₂ at 1.3 Å, Si₂ at 2.4 Å", "on_the_relaxed_bare_face": "each element's outermost atom lies at a depth of 0.0 Å for Ba, 0.6 Å for N and 1.2 Å for Si", "hse06_gap_eV": 4.14, "r2scan_rvv10_gap_without_spin_orbit_coupling_eV": 3.4, "spin_orbit_coupling_included": true, "bare_ionisation_energy_eV": 2.33, "bare_electron_affinity_eV": -1.81}, "film": {"formula": "TiAl3", "space_group": "I4/mmm", "lattice_lengths_A": [3.816, 3.816, 8.548], "face": "(001)", "cells_in_the_ending": 1, "outer_planes_before_relaxing": "TiAl, Al₂ at 2.1 Å", "on_the_relaxed_bare_face": "each element's outermost atom lies at a depth of 0.0 Å for Al and 0.1 Å for Ti", "note": "The lattice lengths are the unstrained crystal's, and the bare levels the strained film's.", "bare_work_function_eV": 4.41}, "fit": "6 cells of TiAl₃(001) on 2 of BaSiN₂(010), with [100] along [001], in 84.8 Å² and 200 atoms; the film is strained by −0.8% and −2.2% in the plane and +0.6% along its normal", "values": {"electron_barrier_eV": 3.68, "hole_barrier_eV": 0.45, "work_of_separation_J_per_m2": 0.6, "shortest_distance_across_A": 3.62, "interface_dipole_eV": 2.53}, "standard_errors": {"electron_barrier_eV": 0.2, "hole_barrier_eV": 0.2, "interface_dipole_eV": 0.2}, "definitions": {"electron_barrier_eV": "The substrate's conduction edge less the Fermi level.", "hole_barrier_eV": "The Fermi level less the substrate's valence edge.", "work_of_separation_J_per_m2": "The energy to part the interface into two relaxed slabs, with the film still strained.", "shortest_distance_across_A": "The shortest distance between an atom of the substrate and one of the film.", "interface_dipole_eV": "How far joining raises the film's levels against the substrate's, from where a common vacuum level puts them.", "standard_errors": "Rough allowances for tied endings, a field in a slab, charge in r²SCAN's bands or a semimetal's gap on the k-mesh. They aren't statistical, and leave out the method's own error."}, "search": ["the learned potential PET-MAD, with D3's dispersion, relaxed 32 placings of 2 pairs of endings, and has a work of separation of 0.46 J/m² for this one", "BaSiN₂ ends, before relaxing and in one cell of its face, in Ba₂, N₄ at 0.7 Å, Si₂ at 1.3 Å, Si₂ at 2.4 Å", "TiAl₃ ends, before relaxing and in one cell of its face, in TiAl, Al₂ at 2.1 Å"], "other_endings": ["in the same DFT with TiAl₃ ending in Al₂, TiAl at 2.1 Å, which ranks 0.11 J/m² behind: electron barrier 3.68 eV, hole barrier 0.46 eV, dipole +2.32 eV and work of separation 0.52 J/m², with a bare work function of 4.19 eV for TiAl₃ and Al–Ba nearest across (its joined cell's furthest atom, of Ba, moved 0.14 Å; less sure, for charge in r²SCAN's own bands and states deep in a bare slab's gap)"], "bonding": "shortest distance across 3.62 Å (Al–Ba, the film's atom first); contacts within 1.17 times their covalent radii and 0.7 Å of both atoms' shortest: Al–Ba 4.7 per nm² at 3.62–3.90 Å, Ti–Ba 5.9 per nm² at 3.98–4.38 Å", "structure": {"cell_A": [[0.0, 7.574, 0.0], [-11.199, 0.0, 0.0], [0.0, 0.0, 50.4]], "symbols": "Ba Ba N N N N Si Si Si Si N N N N Ba Ba Ba Ba N N N N Si Si Si Si N N N N Ba Ba Ba Ba N N N N Si Si Si Si N N N N Ba Ba Ba Ba N N N N Si Si Si Si N N N N Ba Ba Ba Ba N N N N Si Si Si Si N N N N Ba Ba Ba Ba N N N N Si Si Si Si N N N N Ba Ba Ba Ba N N N N Si Si Si Si N N N N Ba Ba Ba Ba N N N N Si Si Si Si N N N N Ba Ba Al Al Ti Al Al Al Ti Al Al Al Ti Al Al Al Ti Al Al Al Ti Al Al Al Ti Al Al Al Ti Al Al Al Ti Al Al Al Ti Al Al Al Ti Al Al Al Ti Al Al Al Ti Al Al Al Ti Al Al Al Ti Al Al Al Ti Al Al Al Ti Al Al Al Ti Al Al Al Ti Al", "substrate_atoms": 128, "positions_from_the_learned_potential_A": [[-2.79, 0.37, 7.58], [-5.6, 3.43, 7.58], [-2.8, 3.13, 8.29], [-5.6, 0.67, 8.29], [-4.2, 5.69, 8.38], [-1.4, 5.69, 8.38], [-2.8, 4.82, 8.86], [-5.6, 6.56, 8.86], [-2.8, 2.72, 10.02], [-11.2, 1.09, 10.02], [-1.4, 1.9, 10.58], [-4.2, 1.9, 10.58], [-2.8, 4.39, 10.59], [-5.6, 6.99, 10.59], [-2.8, 7.06, 11.31], [-11.2, 4.32, 11.31], [-5.6, 0.49, 13.26], [-2.8, 3.3, 13.26], [-5.6, 3.18, 13.98], [-2.8, 0.61, 13.98], [-1.4, 5.68, 14.02], [-4.2, 5.68, 14.02], [-5.6, 4.85, 14.57], [-2.8, 6.51, 14.57], [-0.0, 2.72, 15.69], [-2.8, 1.06, 15.69], [-4.2, 1.89, 16.24], [-1.4, 1.89, 16.24], [-5.6, 4.4, 16.28], [-2.8, 6.96, 16.28], [-0.0, 7.08, 17.0], [-2.8, 4.28, 17.0], [-2.8, 0.49, 18.94], [-5.6, 3.3, 18.94], [-2.8, 3.18, 19.66], [-5.6, 0.61, 19.66], [-4.2, 5.68, 19.71], [-1.4, 5.68, 19.71], [-2.8, 4.85, 20.25], [-5.6, 6.51, 20.25], [-2.8, 2.72, 21.38], [-0.0, 1.06, 21.38], [-1.4, 1.89, 21.92], [-4.2, 1.89, 21.92], [-2.8, 4.4, 21.97], [-5.6, 6.96, 21.97], [-2.8, 7.08, 22.69], [-0.0, 4.28, 22.69], [-5.6, 0.52, 24.68], [-2.8, 3.25, 24.67], [-5.61, 3.19, 25.34], [-2.8, 0.57, 25.33], [-1.4, 5.66, 25.3], [-4.2, 5.67, 25.29], [-5.6, 4.87, 25.91], [-2.8, 6.46, 25.9], [-0.0, 2.76, 27.08], [-2.8, 1.0, 27.07], [-4.2, 1.87, 27.52], [-1.4, 1.88, 27.52], [-5.59, 4.45, 27.62], [-2.8, 6.89, 27.61], [-0.0, 7.21, 28.5], [-2.8, 4.12, 28.5], [-8.39, 0.37, 7.58], [-11.19, 3.43, 7.58], [-8.4, 3.13, 8.29], [-0.0, 0.67, 8.29], [-9.8, 5.69, 8.38], [-7.0, 5.69, 8.38], [-8.4, 4.82, 8.86], [-11.2, 6.56, 8.86], [-8.4, 2.72, 10.02], [-5.6, 1.09, 10.02], [-7.0, 1.9, 10.58], [-9.8, 1.9, 10.58], [-8.4, 4.39, 10.59], [-11.2, 6.99, 10.59], [-8.4, 7.06, 11.31], [-5.6, 4.32, 11.31], [-11.2, 0.49, 13.26], [-8.4, 3.3, 13.26], [0.0, 3.18, 13.98], [-8.4, 0.61, 13.98], [-7.0, 5.68, 14.02], [-9.8, 5.68, 14.02], [-11.2, 4.85, 14.57], [-8.4, 6.51, 14.57], [-5.6, 2.72, 15.69], [-8.4, 1.06, 15.69], [-9.8, 1.89, 16.24], [-7.0, 1.89, 16.24], [0.0, 4.4, 16.28], [-8.4, 6.96, 16.28], [-5.6, 7.08, 17.0], [-8.4, 4.28, 17.0], [-8.4, 0.49, 18.94], [-11.2, 3.3, 18.94], [-8.4, 3.18, 19.66], [0.0, 0.61, 19.66], [-9.8, 5.68, 19.71], [-7.0, 5.68, 19.71], [-8.4, 4.85, 20.25], [-11.2, 6.51, 20.25], [-8.4, 2.72, 21.38], [-5.6, 1.06, 21.38], [-7.0, 1.89, 21.92], [-9.8, 1.89, 21.92], [-8.4, 4.4, 21.97], [0.0, 6.96, 21.97], [-8.4, 7.08, 22.69], [-5.6, 4.28, 22.69], [-0.0, 0.51, 24.68], [-8.4, 3.26, 24.67], [-11.19, 3.18, 25.34], [-8.4, 0.6, 25.35], [-7.0, 5.68, 25.32], [-9.8, 5.68, 25.32], [-11.2, 4.87, 25.91], [-8.4, 6.48, 25.91], [-5.6, 2.76, 27.08], [-8.4, 1.02, 27.09], [-9.81, 1.88, 27.56], [-7.0, 1.89, 27.56], [-0.01, 4.45, 27.62], [-8.4, 6.9, 27.63], [-5.61, 7.22, 28.5], [-8.4, 4.16, 28.45], [-6.45, 0.07, 42.82], [-8.32, 1.97, 42.82], [-6.45, 1.96, 40.76], [-8.32, 0.07, 40.71], [-8.32, 1.97, 38.6], [-6.45, 0.07, 38.6], [-8.32, 0.07, 36.48], [-6.45, 1.96, 36.44], [-6.46, 0.07, 34.3], [-8.32, 1.95, 34.29], [-10.19, 5.73, 32.22], [-8.31, 0.06, 32.07], [-2.72, 0.07, 42.82], [-4.59, 1.97, 42.82], [-2.72, 1.96, 40.76], [-4.58, 0.07, 40.71], [-4.58, 1.97, 38.6], [-2.72, 0.07, 38.6], [-4.58, 0.07, 36.48], [-2.72, 1.96, 36.45], [-2.72, 0.07, 34.33], [-4.58, 1.97, 34.31], [-6.44, 5.72, 32.23], [-4.61, 0.06, 32.21], [-10.18, 0.07, 42.82], [-0.85, 1.97, 42.82], [-10.18, 1.96, 40.76], [-0.85, 0.07, 40.71], [-0.85, 1.97, 38.6], [-10.18, 0.07, 38.6], [-0.85, 0.07, 36.48], [-10.18, 1.96, 36.44], [-10.17, 0.07, 34.3], [-0.85, 1.97, 34.3], [-2.72, 5.8, 32.22], [-0.83, 0.07, 32.2], [-6.45, 3.86, 42.82], [-8.32, 5.75, 42.82], [-6.45, 5.75, 40.76], [-8.32, 3.86, 40.71], [-8.32, 5.75, 38.6], [-6.45, 3.86, 38.6], [-8.32, 3.86, 36.48], [-6.45, 5.75, 36.45], [-6.45, 3.86, 34.32], [-8.32, 5.76, 34.3], [-10.19, 1.98, 32.18], [-8.32, 3.86, 32.21], [-2.72, 3.86, 42.82], [-4.59, 5.75, 42.82], [-2.72, 5.75, 40.76], [-4.58, 3.86, 40.71], [-4.58, 5.75, 38.6], [-2.72, 3.86, 38.6], [-4.58, 3.86, 36.48], [-2.72, 5.75, 36.45], [-2.71, 3.86, 34.31], [-4.58, 5.75, 34.32], [-6.44, 1.99, 32.19], [-4.54, 3.86, 32.15], [-10.18, 3.86, 42.82], [-0.85, 5.75, 42.82], [-10.18, 5.75, 40.76], [-0.85, 3.86, 40.71], [-0.85, 5.75, 38.6], [-10.18, 3.86, 38.6], [-0.85, 3.86, 36.48], [-10.18, 5.75, 36.44], [-10.19, 3.86, 34.31], [-0.85, 5.75, 34.31], [-2.72, 1.91, 32.21], [-0.89, 3.85, 32.14]], "relaxed_positions_A": [[-2.79, 0.37, 7.58], [-5.6, 3.43, 7.58], [-2.8, 3.13, 8.29], [-5.6, 0.67, 8.29], [-4.2, 5.69, 8.38], [-1.4, 5.69, 8.38], [-2.8, 4.82, 8.86], [-5.6, 6.56, 8.86], [-2.8, 2.72, 10.02], [-11.2, 1.09, 10.02], [-1.4, 1.9, 10.58], [-4.2, 1.9, 10.58], [-2.8, 4.39, 10.59], [-5.6, 6.99, 10.59], [-2.8, 7.06, 11.31], [-11.2, 4.32, 11.31], [-5.6, 0.49, 13.26], [-2.8, 3.3, 13.26], [-5.6, 3.18, 13.98], [-2.8, 0.61, 13.98], [-1.4, 5.68, 14.02], [-4.2, 5.68, 14.02], [-5.6, 4.85, 14.57], [-2.8, 6.51, 14.57], [0.0, 2.72, 15.69], [-2.8, 1.06, 15.69], [-4.2, 1.89, 16.24], [-1.4, 1.89, 16.24], [-5.6, 4.4, 16.28], [-2.8, 6.96, 16.28], [0.0, 7.08, 17.0], [-2.8, 4.28, 17.0], [-2.8, 0.49, 18.94], [-5.6, 3.3, 18.94], [-2.8, 3.18, 19.66], [-5.6, 0.61, 19.66], [-4.2, 5.68, 19.71], [-1.4, 5.68, 19.71], [-2.8, 4.85, 20.25], [-5.6, 6.51, 20.25], [-2.8, 2.72, 21.38], [0.0, 1.06, 21.38], [-1.4, 1.89, 21.92], [-4.2, 1.89, 21.92], [-2.8, 4.4, 21.97], [-5.6, 6.96, 21.97], [-2.8, 7.08, 22.69], [0.0, 4.28, 22.69], [-5.6, 0.53, 24.66], [-2.8, 3.26, 24.66], [-5.61, 3.21, 25.34], [-2.8, 0.58, 25.34], [-1.4, 5.68, 25.33], [-4.2, 5.68, 25.34], [-5.6, 4.89, 25.93], [-2.8, 6.48, 25.93], [0.0, 2.78, 27.09], [-2.8, 1.01, 27.08], [-4.2, 1.9, 27.5], [-1.4, 1.9, 27.5], [-5.61, 4.46, 27.64], [-2.8, 6.91, 27.64], [-0.01, 7.21, 28.47], [-2.8, 4.16, 28.46], [-8.39, 0.37, 7.58], [-11.19, 3.43, 7.58], [-8.4, 3.13, 8.29], [-0.0, 0.67, 8.29], [-9.8, 5.69, 8.38], [-7.0, 5.69, 8.38], [-8.4, 4.82, 8.86], [-11.2, 6.56, 8.86], [-8.4, 2.72, 10.02], [-5.6, 1.09, 10.02], [-7.0, 1.9, 10.58], [-9.8, 1.9, 10.58], [-8.4, 4.39, 10.59], [-11.2, 6.99, 10.59], [-8.4, 7.06, 11.31], [-5.6, 4.32, 11.31], [-11.2, 0.49, 13.26], [-8.4, 3.3, 13.26], [0.0, 3.18, 13.98], [-8.4, 0.61, 13.98], [-7.0, 5.68, 14.02], [-9.8, 5.68, 14.02], [-11.2, 4.85, 14.57], [-8.4, 6.51, 14.57], [-5.6, 2.72, 15.69], [-8.4, 1.06, 15.69], [-9.8, 1.89, 16.24], [-7.0, 1.89, 16.24], [0.0, 4.4, 16.28], [-8.4, 6.96, 16.28], [-5.6, 7.08, 17.0], [-8.4, 4.28, 17.0], [-8.4, 0.49, 18.94], [-11.2, 3.3, 18.94], [-8.4, 3.18, 19.66], [0.0, 0.61, 19.66], [-9.8, 5.68, 19.71], [-7.0, 5.68, 19.71], [-8.4, 4.85, 20.25], [-11.2, 6.51, 20.25], [-8.4, 2.72, 21.38], [-5.6, 1.06, 21.38], [-7.0, 1.89, 21.92], [-9.8, 1.89, 21.92], [-8.4, 4.4, 21.97], [0.0, 6.96, 21.97], [-8.4, 7.08, 22.69], [-5.6, 4.28, 22.69], [0.0, 0.53, 24.66], [-8.4, 3.26, 24.66], [-11.19, 3.21, 25.34], [-8.4, 0.59, 25.35], [-7.0, 5.69, 25.33], [-9.8, 5.69, 25.33], [-11.2, 4.89, 25.93], [-8.4, 6.48, 25.93], [-5.61, 2.78, 27.09], [-8.4, 1.01, 27.1], [-9.8, 1.9, 27.52], [-7.0, 1.9, 27.52], [0.0, 4.46, 27.64], [-8.4, 6.91, 27.64], [-5.59, 7.21, 28.47], [-8.4, 4.16, 28.47], [-6.45, 0.06, 42.74], [-8.32, 1.96, 42.74], [-6.45, 1.95, 40.67], [-8.31, 0.06, 40.62], [-8.31, 1.96, 38.52], [-6.45, 0.06, 38.51], [-8.31, 0.06, 36.38], [-6.45, 1.95, 36.33], [-6.45, 0.06, 34.2], [-8.31, 1.95, 34.18], [-10.18, 5.74, 32.12], [-8.31, 0.05, 31.81], [-2.72, 0.06, 42.74], [-4.58, 1.96, 42.74], [-2.71, 1.95, 40.67], [-4.58, 0.06, 40.62], [-4.58, 1.96, 38.52], [-2.72, 0.06, 38.51], [-4.58, 0.06, 36.38], [-2.72, 1.96, 36.33], [-2.72, 0.06, 34.21], [-4.58, 1.96, 34.18], [-6.45, 5.74, 32.11], [-4.59, 0.06, 32.02], [-10.18, 0.06, 42.74], [-0.85, 1.96, 42.74], [-10.18, 1.95, 40.67], [-0.85, 0.06, 40.62], [-0.85, 1.96, 38.52], [-10.18, 0.06, 38.51], [-0.85, 0.06, 36.39], [-10.18, 1.95, 36.33], [-10.18, 0.06, 34.2], [-0.85, 1.96, 34.18], [-2.72, 5.74, 32.11], [-0.84, 0.06, 32.03], [-6.45, 3.85, 42.74], [-8.32, 5.74, 42.74], [-6.45, 5.74, 40.67], [-8.31, 3.85, 40.62], [-8.31, 5.74, 38.52], [-6.45, 3.85, 38.51], [-8.31, 3.85, 36.39], [-6.45, 5.74, 36.33], [-6.44, 3.85, 34.21], [-8.31, 5.75, 34.19], [-10.18, 1.95, 32.08], [-8.32, 3.85, 32.07], [-2.72, 3.85, 42.74], [-4.58, 5.74, 42.74], [-2.71, 5.74, 40.67], [-4.58, 3.85, 40.62], [-4.58, 5.74, 38.52], [-2.72, 3.85, 38.51], [-4.58, 3.85, 36.38], [-2.72, 5.74, 36.33], [-2.71, 3.85, 34.19], [-4.58, 5.74, 34.19], [-6.45, 1.95, 32.08], [-4.58, 3.85, 31.92], [-10.18, 3.85, 42.74], [-0.85, 5.74, 42.74], [-10.18, 5.74, 40.67], [-0.85, 3.85, 40.62], [-0.85, 5.74, 38.52], [-10.18, 3.85, 38.51], [-0.85, 3.85, 36.38], [-10.18, 5.74, 36.33], [-10.19, 3.85, 34.21], [-0.85, 5.74, 34.19], [-2.71, 1.96, 32.09], [-0.85, 3.86, 31.89]], "largest_force_eV_per_A": 0.04}, "notes_on_the_results": {"warnings": ["Alone, the slab of BaSiN₂ has states deep in its gap, as a face that isn't fully reconstructed does. Its bare levels, the dipole and the work may therefore be far from a real surface's, and so may the line-up where the crystals hardly bond.", "The Fermi level has reached r²SCAN's own valence band, whose carriers hold it back, so the barriers are less sure. The edges are read just behind the relaxed atoms."]}, "run_times": ["structure search with the learned potential PET-MAD and D3 (200 atoms): 326 s on 16 vCPUs (Intel Xeon).", "r²SCAN+rVV10 potentials and edges of a bulk crystal in our DFT code (16 atoms): 5 s on 16 vCPUs (AMD EPYC).", "HSE06 band edges of a bulk crystal in our DFT code (16 atoms): 11 s on 16 vCPUs (Intel Xeon).", "r²SCAN+rVV10 relaxation of a slab in our DFT code, 5 runs (72 to 200 atoms): 85 to 1,496 s each on 16 vCPUs (AMD EPYC, Intel Xeon).", "r²SCAN+rVV10 single point of a slab in our DFT code, 5 runs (72 to 200 atoms): 13 to 954 s each on 16 vCPUs (AMD EPYC, Intel Xeon)."]}